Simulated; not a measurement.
{"material": "P4/nmm LiOH(001) on P2₁3 RuGe(100)", "family": "junctions of semiconductors and insulators", "design": {"substrate": "RuGe", "film": "LiOH", "fit": 1}, "method": "One abrupt interface between two stoichiometric slabs in vacuum, at 0 K, with the film strained to the substrate. Indices are on the axes of each space group's standard setting. Each crystal was relaxed beforehand in r²SCAN+rVV10 in VASP. The learned potential PET-MAD ranked its faces and endings, and with D3 chose the arrangement, and but for magnetic metals and some other magnets set the film's thinning and inner displacements and each slab's far face, which DFT holds as they are. r²SCAN+rVV10 in our DFT code (PAW, 480 eV, dipole correction) relaxed up to 6 Å on each side of the interface, and the same atoms of each slab alone, for up to three pairs of endings. The values are those of the pair with the highest work of separation less the cost of its two cuts, which is the potential's less what the bare slabs gain in DFT. Band edges are those of the unstrained bulk crystals in HSE06, plus any spin–orbit shift from r²SCAN in VASP, lined up by the atoms' potentials in each slab's middle, and followed to the interface along any field there.", "check_against_measurements": {"summary": "The valence offsets were compared with published measurements on 103 pairs, whatever face was measured, and the conduction offsets on 40, many of them derived from measured gaps. They were 0.91 and 0.93 eV off (root mean square). Half of the valence offsets were within 0.38 eV, but 19 missed by over 1 eV, and the worst by 3.9 eV. Sorted afterwards, those with a face that is said to be made neutral by a partly filled plane, or with a warning of a field, did no better than predicting no change, and those with a gap of over 6 eV were about 1.2 eV off. The work and the dipole are unchecked. About a fifth of the library was added after this comparison: most of its magnets, ordered alloys and semimetals, every crystal of over 24 atoms, and those with Pr, Nd or a noble gas.", "properties": {"valence offset": {"bar": "missed, with a mean error in a change of 0.92 eV, against a bar of 0.35 and 1.76 for predicting no change", "least_change_taken_as_resolved": "0.95 eV"}, "conduction offset": {"bar": "missed, with a mean error in a change of 0.70 eV, against a bar of 0.35 and 1.42 for predicting no change", "least_change_taken_as_resolved": "0.95 eV"}}}, "warnings": ["Nothing tests how far the two crystals would react in time, or whether this interface could be grown. Other faces, endings or oxygen contents can give very different values."], "caution": "Some of these results are doubtful; see the notes after them.", "substrate": {"formula": "RuGe", "space_group": "P2_13", "lattice_lengths_A": [4.843, 4.843, 4.843], "face": "(100)", "cells_in_the_ending": 1, "outer_planes_before_relaxing": "RuGe, RuGe at 1.1 Å, RuGe at 2.5 Å", "on_the_relaxed_bare_face": "each element's outermost atom lies at a depth of 0.0 Å for Ge and 0.1 Å for Ru", "hse06_gap_eV": 0.55, "r2scan_rvv10_gap_without_spin_orbit_coupling_eV": 0.19, "spin_orbit_coupling_included": true, "bare_ionisation_energy_eV": 4.9, "bare_electron_affinity_eV": 4.35}, "film": {"formula": "LiOH", "space_group": "P4/nmm", "lattice_lengths_A": [3.505, 3.505, 4.086], "face": "(001)", "cells_in_the_ending": 1, "outer_planes_before_relaxing": "H, O at 1.0 Å, Li₂ at 1.8 Å, O at 2.6 Å", "on_the_relaxed_bare_face": "each element's outermost atom lies at a depth of 0.0 Å for H, 1.0 Å for O and 1.8 Å for Li", "note": "The lattice lengths are the unstrained crystal's, and the bare levels the strained film's.", "hse06_gap_eV": 6.19, "r2scan_rvv10_gap_without_spin_orbit_coupling_eV": 4.93, "spin_orbit_coupling_included": false, "bare_ionisation_energy_eV": 5.99, "bare_electron_affinity_eV": -0.19}, "fit": "2 cells of LiOH(001) on 1 of RuGe(100), with [1-10] along [010], in 23.5 Å² and 100 atoms; the film is strained by −2.3% and −2.3% in the plane and +2.0% along its normal", "values": {"valence_offset_eV": -3.64, "conduction_offset_eV": 1.99, "work_of_separation_J_per_m2": 0.53, "shortest_distance_across_A": 2.26, "interface_dipole_eV": -2.55, "alignment": "straddling (type I), with the lower conduction edge in RuGe and the higher valence edge in RuGe"}, "standard_errors": {}, "definitions": {"valence_offset_eV": "The film's valence edge less the substrate's.", "conduction_offset_eV": "The film's conduction edge less the substrate's.", "work_of_separation_J_per_m2": "The energy to part the interface into two relaxed slabs, with the film still strained.", "shortest_distance_across_A": "The shortest distance between an atom of the substrate and one of the film.", "interface_dipole_eV": "How far joining raises the film's levels against the substrate's, from where a common vacuum level puts them."}, "search": ["the learned potential PET-MAD, with D3's dispersion, relaxed 32 placings, and has a work of separation of 0.68 J/m² for this one", "RuGe ends, before relaxing and in one cell of its face, in RuGe, RuGe at 1.1 Å, RuGe at 2.5 Å", "LiOH ends, before relaxing and in one cell of its face, in H, O at 1.0 Å, Li₂ at 1.8 Å, O at 2.6 Å"], "other_endings": [], "bonding": "shortest distance across 2.26 Å (H–Ru, the film's atom first); contacts within 1.17 times their covalent radii and 0.7 Å of both atoms' shortest: O–Ru 4.3 per nm² at 2.37 Å", "structure": {"cell_A": [[4.843, 0.0, 0.0], [0.0, 4.843, 0.0], [0.0, 0.0, 57.6]], "symbols": "Ru Ge Ge Ru Ru Ge Ge Ru Ru Ge Ge Ru Ru Ge Ge Ru Ru Ge Ge Ru Ru Ge Ge Ru Ru Ge Ge Ru Ru Ge Ge Ru Ru Ge Ge Ru Ru Ge Ge Ru H O Li Li O H H O Li Li O H H O Li Li O H H O Li Li O H H O Li Li O H H O Li Li O H H O Li Li O H H O Li Li O H H O Li Li O H H O Li Li O H", "substrate_atoms": 40, "positions_from_the_learned_potential_A": [[1.58, 0.74, 6.81], [0.85, 3.15, 6.71], [3.99, 0.75, 7.43], [3.17, 3.1, 7.69], [0.63, 4.19, 9.01], [1.65, 1.68, 9.1], [3.21, 4.06, 9.96], [4.23, 1.8, 10.12], [1.81, 0.63, 11.35], [0.79, 3.21, 11.54], [4.05, 0.79, 12.37], [3.04, 3.04, 12.54], [0.62, 4.22, 13.79], [1.63, 1.63, 13.96], [3.21, 4.05, 14.79], [4.22, 1.8, 14.97], [1.8, 0.62, 16.21], [0.79, 3.21, 16.38], [4.05, 0.79, 17.22], [3.04, 3.04, 17.39], [0.62, 4.22, 18.63], [1.63, 1.63, 18.8], [3.21, 4.05, 19.64], [4.22, 1.8, 19.81], [1.8, 0.62, 21.05], [0.79, 3.21, 21.22], [4.05, 0.79, 22.06], [3.04, 3.04, 22.23], [0.62, 4.22, 23.47], [1.63, 1.63, 23.64], [3.21, 4.06, 24.49], [4.22, 1.79, 24.66], [1.81, 0.62, 25.89], [0.77, 3.21, 26.05], [4.07, 0.81, 26.96], [3.03, 3.07, 26.99], [0.73, 4.21, 28.29], [1.58, 1.7, 28.63], [3.21, 4.19, 29.23], [3.99, 1.79, 29.33], [1.93, 1.38, 50.89], [1.93, 1.39, 49.94], [0.72, 2.6, 49.07], [0.72, 0.18, 49.06], [4.35, 1.39, 48.19], [4.34, 1.38, 47.23], [1.92, 1.39, 46.73], [1.93, 1.39, 45.77], [0.72, 2.6, 44.9], [0.72, 0.18, 44.89], [4.35, 1.39, 44.02], [4.35, 1.39, 43.06], [1.93, 1.39, 42.57], [1.93, 1.39, 41.6], [0.72, 2.6, 40.73], [0.72, 0.18, 40.73], [4.35, 1.39, 39.85], [4.35, 1.39, 38.89], [1.93, 1.39, 38.4], [1.93, 1.39, 37.43], [0.72, 2.6, 36.56], [0.72, 0.18, 36.56], [4.35, 1.39, 35.68], [4.35, 1.44, 34.73], [2.27, 1.57, 34.23], [2.03, 1.47, 33.31], [0.69, 2.63, 32.6], [0.73, 0.17, 32.92], [4.51, 1.38, 31.52], [0.36, 0.87, 31.08], [4.35, 3.8, 50.89], [4.35, 3.81, 49.94], [3.14, 0.18, 49.07], [3.14, 2.6, 49.06], [1.93, 3.81, 48.19], [1.92, 3.8, 47.23], [4.34, 3.81, 46.73], [4.35, 3.81, 45.77], [3.14, 0.18, 44.9], [3.14, 2.6, 44.89], [1.93, 3.81, 44.02], [1.93, 3.81, 43.06], [4.35, 3.81, 42.57], [4.35, 3.81, 41.6], [3.14, 0.18, 40.73], [3.14, 2.6, 40.73], [1.93, 3.81, 39.85], [1.93, 3.81, 38.89], [4.35, 3.81, 38.4], [4.35, 3.81, 37.43], [3.14, 0.18, 36.56], [3.14, 2.6, 36.56], [1.93, 3.81, 35.68], [1.87, 3.76, 34.73], [3.91, 3.72, 34.23], [4.21, 3.79, 33.32], [3.13, 0.22, 32.33], [3.11, 2.66, 32.17], [1.73, 3.94, 31.73], [1.39, 3.87, 30.83]], "relaxed_positions_A": [[1.58, 0.74, 6.81], [0.85, 3.15, 6.71], [3.99, 0.75, 7.43], [3.17, 3.1, 7.69], [0.63, 4.19, 9.01], [1.65, 1.68, 9.1], [3.21, 4.06, 9.96], [4.23, 1.8, 10.12], [1.81, 0.63, 11.35], [0.79, 3.21, 11.54], [4.05, 0.79, 12.37], [3.04, 3.04, 12.54], [0.62, 4.22, 13.79], [1.63, 1.63, 13.96], [3.21, 4.05, 14.79], [4.22, 1.8, 14.97], [1.8, 0.62, 16.21], [0.79, 3.21, 16.38], [4.05, 0.79, 17.22], [3.04, 3.04, 17.39], [0.62, 4.22, 18.63], [1.63, 1.63, 18.8], [3.21, 4.05, 19.64], [4.22, 1.8, 19.81], [1.8, 0.62, 21.05], [0.79, 3.21, 21.22], [4.05, 0.79, 22.06], [3.04, 3.04, 22.23], [0.62, 4.22, 23.47], [1.63, 1.63, 23.64], [3.21, 4.06, 24.49], [4.23, 1.79, 24.64], [1.8, 0.64, 25.88], [0.76, 3.23, 26.05], [4.04, 0.8, 26.95], [3.03, 3.09, 26.96], [0.76, 4.24, 28.28], [1.58, 1.75, 28.6], [3.28, 4.12, 29.22], [3.98, 1.74, 29.32], [1.9, 1.38, 51.06], [1.9, 1.38, 50.11], [0.69, 2.6, 49.24], [0.69, 0.17, 49.24], [4.32, 1.38, 48.36], [4.31, 1.38, 47.4], [1.89, 1.38, 46.9], [1.9, 1.38, 45.94], [0.69, 2.6, 45.07], [0.69, 0.17, 45.07], [4.32, 1.38, 44.19], [4.32, 1.39, 43.23], [1.9, 1.39, 42.74], [1.9, 1.38, 41.77], [0.69, 2.6, 40.9], [0.69, 0.17, 40.9], [4.32, 1.38, 40.02], [4.32, 1.39, 39.06], [1.9, 1.39, 38.57], [1.9, 1.38, 37.61], [0.69, 2.6, 36.73], [0.69, 0.17, 36.73], [4.32, 1.38, 35.86], [4.4, 1.4, 34.9], [2.25, 1.56, 34.31], [1.98, 1.43, 33.4], [0.67, 2.6, 32.63], [0.68, 0.16, 32.91], [4.46, 1.34, 31.6], [0.23, 0.82, 31.07], [4.32, 3.8, 51.06], [4.32, 3.8, 50.11], [3.11, 0.17, 49.24], [3.11, 2.59, 49.24], [1.9, 3.81, 48.36], [1.89, 3.8, 47.4], [4.31, 3.8, 46.9], [4.32, 3.81, 45.94], [3.11, 0.17, 45.07], [3.11, 2.59, 45.07], [1.9, 3.81, 44.19], [1.9, 3.81, 43.23], [4.32, 3.81, 42.74], [4.32, 3.81, 41.77], [3.11, 0.17, 40.9], [3.11, 2.59, 40.9], [1.9, 3.81, 40.02], [1.9, 3.81, 39.06], [4.32, 3.81, 38.57], [4.32, 3.81, 37.61], [3.11, 0.17, 36.73], [3.11, 2.59, 36.73], [1.9, 3.81, 35.86], [1.79, 3.81, 34.9], [3.89, 3.69, 34.31], [4.2, 3.76, 33.4], [3.09, 0.19, 32.4], [3.09, 2.62, 32.23], [1.72, 3.9, 31.78], [1.42, 3.84, 30.86]], "largest_force_eV_per_A": 0.047}, "notes_on_the_results": {"warnings": ["Alone, the slab of RuGe has states deep in its gap, as a face that isn't fully reconstructed does. Its bare levels, the dipole and the work may therefore be far from a real surface's, and so may the line-up where the crystals hardly bond.", "The joined cell has next to no gap in r²SCAN, so the offsets depend on how the states there are filled."]}, "run_times": ["structure search with the learned potential PET-MAD and D3 (100 atoms): 259 s on 16 vCPUs (AMD EPYC).", "r²SCAN+rVV10 potentials and edges of a bulk crystal in our DFT code, 2 runs (6 to 8 atoms): 3 to 8 s each on 16 vCPUs (AMD EPYC).", "HSE06 band edges of a bulk crystal in our DFT code, 2 runs (6 to 8 atoms): 5 to 30 s each on 16 vCPUs (AMD EPYC, Intel Xeon).", "r²SCAN+rVV10 relaxation of a slab in our DFT code, 3 runs (40 to 100 atoms): 38 to 437 s each on 16 vCPUs (AMD EPYC, Intel Xeon).", "r²SCAN+rVV10 single point of a slab in our DFT code, 3 runs (40 to 100 atoms): 37 to 208 s each on 16 vCPUs (AMD EPYC, Intel Xeon)."]}